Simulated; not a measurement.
{"subject": "Diffusion of Mg along the coincidence interface of Rh(111) with Ti-terminated TiN(111)", "series": ["Solutes and the host's own atoms diffusing along the coincidence interface of Rh(111) with Ti-terminated TiN(111), in which the moving element changes", "Diffusion of Mg along interfaces of Rh (fcc), in which the liner or cap changes"], "method": "Plane-wave PAW r²SCAN, at a cutoff of 510 eV, with no spin–orbit coupling, zero-point energy, tunnelling or entropy. The periodic cell has 187 sites and one defect, 10.7 Å from its images. Its size is fixed, as are the atoms at its second interface, 13.2 Å away through the Rh and 9.4 Å on the other side. The perfect crystal's cell has 108 sites, and meshes that are about as dense. A learned potential proposed the defect's forms and the hops between them, some of several atoms at once, from 4.5 Å into the Rh, where heights are negative, to 1.0 Å beyond the interface. The guest wasn't tried on the sites of the TiN or inside that, where it may lie lower. An optimiser of ours then relaxed on r²SCAN's forces the forms that might be lowest, and the forms and saddles of the lowest routes, aiming at 0.03 eV/Å, on 4 k-points and with a Gaussian smearing of 0.25 eV. Those runs had no spin. It passed by those of the host's hops that the potential, corrected by the case's DFT results, put about 0.3 eV or more under their route's top. Hops in which atoms pass from site to site in a ring round the cell were left out. Each relaxed hop was traced from end to end, in steps that move no atom by more than about 1 Å, so a short one may have no points but its ends and its top. No frequencies were calculated. Each energy is a single point on 25 k-points, with a search for lower electronic states, extrapolated from a smearing of 0.15 eV. There the program solves a few k-points and interpolates to the rest, and the search's trials take a coarser mesh. The other methods are such single points on r²SCAN's deciding structures, on 25 k-points, scaled to their own volume of Rh: PBEsol (480 eV, lengths × 0.9943) and RPBE (480 eV, lengths × 1.0142). Lengths, charges and moments are r²SCAN's. A route is a chain of hops that carries Mg on without end, at least partly along the named direction, and its migration barrier is its highest point over that defect's lowest form. A guest and its vacancy or extra atom travel together, within about half the cell's width, so routes on which they part are left out. Each activation energy counts from the lowest state in its own cell, so where the interface binds the mover it can have a higher one than the crystal and still carry more. An activation energy adds the cost of forming that defect from the lowest state of Mg in the same cell, with the host's atoms taken from or given to the perfect crystal.", "known_errors": "In random cases without a gap, a second search, twice as hard and on another potential, changed the easiest direction's value by 0.03 eV on average (2% of the mean value), and by over 0.1 eV in 4 of 32, and the other direction's by 0.02 eV on average (1% of the mean value), and by over 0.1 eV in 3 of 32. In tests, mostly of metals' grain boundaries, a new search in a cell of about twice the area changed the easiest direction's value by 0.15 eV on average (8% of the mean value), and by over 0.1 eV in 7 of 12, and the other direction's by 0.13 eV on average (6% of the mean value), and by over 0.1 eV in 3 of 11. One ordered boundary or interface at 0 K isn't a real one, which is more disordered and has many routes.", "lab_check": "This sort missed its lab check, of activation energies along wires' interfaces. Differences between liners or caps were off by 0.39 eV, or 128% of their measured size. Real liners and caps are often amorphous, and ours are crystals.", "clean_interface": {"method": "r²SCAN", "surface_cells_of_wire_and_partner": [16, 13], "angle_between_their_shortest_lattice_vectors_deg": 13.9, "wire_strain_percent": 0, "partner_principal_strains_percent": [-0.4, -0.4], "wire_thickness_A": 13.2, "partner_thickness_A": 9.4, "wire_atoms_in_a_full_layer": 16, "wire_atoms_added_at_the_interface": 0, "wires_outer_layers": [{"atoms": 16, "spacing_from_the_partners_first_layer_A": 2.15}], "pairs_across_the_interface": {"Rh-N": {"shortest_A": 3.32}, "Rh-Ti": {"shortest_A": 2.34, "within_3.62_A": {"pairs_per_nm2": 54.0, "mean_A": 2.91}}}, "work_of_separation_J_m2": 5.56, "work_of_parting_one_layer_within_the_wire_J_m2": 3.4, "found_by": "learned potentials' searches over translations and the number of the wire's atoms, with the lowest forms relaxed in r²SCAN. The orientation and termination were chosen, and the interface was kept sharp."}, "doubts": ["Some of these results are doubtful; see the notes after them."], "in_the_perfect_crystal": [{"defect": "Mg on a site", "searched": {"PET-MAD": {"starts": 5, "forms": 1}, "r²SCAN": {"forms": 1}}, "forms": [{"form": "A", "Mg": {"neighbours_A": {"Rh": [2.7, 2.7, 2.7, 2.7, 2.7, 2.7, 2.7, 2.7, 2.7, 2.7, 2.7, 2.7]}, "next_atom_beyond_those_A": 3.78, "Voronoi_volume_A3": 14.0, "from_the_nearest_Rh_site_A": 0.0, "Bader_charge_e": 1.62}, "over_the_lowest_form_eV": {"r²SCAN": 0.0}}], "lowest_form_over_the_lowest_state_of_Mg_here_eV": {"r²SCAN": 0.0, "PBEsol": 0.0, "RPBE": 0.0}}, {"defect": "Mg in place of Rh, with one Rh vacancy", "searched": {"PET-MAD": {"starts": 20, "forms": 7, "paths": 19}, "r²SCAN": {"forms": 6, "paths": 2, "further_tops_looked_at": 5}}, "forms": [{"form": "A", "Mg": {"neighbours_A": {"Rh": [2.69, 2.69, 2.69, 2.69, 2.71, 2.71, 2.72, 2.72, 2.72, 2.72, 2.73, 2.76]}, "next_atom_beyond_those_A": 3.75, "Voronoi_volume_A3": 14.1, "from_the_nearest_Rh_site_A": 0.04, "Bader_charge_e": 1.62}, "emptiest_Rh_site_before_it_was_emptied": {"neighbours_A": {"Rh": [2.69, 2.69, 2.69, 2.69, 2.69, 2.69, 2.69, 2.69, 2.69, 2.69, 2.69, 2.69]}, "next_atom_beyond_those_A": 3.8, "Voronoi_volume_A3": 13.7}, "nearest_atom_to_that_site_now_A": 2.61, "Mg_to_that_A": 5.33, "over_the_lowest_form_eV": {"r²SCAN": 0.0}}, {"form": "B", "Mg": {"neighbours_A": {"Rh": [2.66, 2.66, 2.66, 2.66, 2.69, 2.69, 2.76, 2.76, 2.76, 2.76, 2.82]}, "next_atom_beyond_those_A": 3.64, "Voronoi_volume_A3": 15.4, "from_the_nearest_Rh_site_A": 0.14, "Bader_charge_e": 1.61}, "emptiest_Rh_site_before_it_was_emptied": {"neighbours_A": {"Rh": [2.69, 2.69, 2.69, 2.69, 2.69, 2.69, 2.69, 2.69, 2.69, 2.69, 2.69, 2.69]}, "next_atom_beyond_those_A": 3.8, "Voronoi_volume_A3": 13.7}, "nearest_atom_to_that_site_now_A": 2.55, "Mg_to_that_A": 2.55, "over_the_lowest_form_eV": {"r²SCAN": 0.04}}, {"form": "C", "Mg": {"neighbours_A": {"Rh": [2.7, 2.7, 2.7, 2.7, 2.7, 2.7, 2.7, 2.7, 2.7, 2.7, 2.71, 2.71]}, "next_atom_beyond_those_A": 3.78, "Voronoi_volume_A3": 14.0, "from_the_nearest_Rh_site_A": 0.0, "Bader_charge_e": 1.62}, "emptiest_Rh_site_before_it_was_emptied": {"neighbours_A": {"Rh": [2.69, 2.69, 2.69, 2.69, 2.69, 2.69, 2.69, 2.69, 2.69, 2.69, 2.69, 2.69]}, "next_atom_beyond_those_A": 3.8, "Voronoi_volume_A3": 13.7}, "nearest_atom_to_that_site_now_A": 2.64, "Mg_to_that_A": 6.58, "over_the_lowest_form_eV": {"r²SCAN": 0.08}}, {"form": "D", "Mg": {"neighbours_A": {"Rh": [2.69, 2.69, 2.7, 2.7, 2.7, 2.71, 2.71, 2.71, 2.71, 2.71, 2.72, 2.72]}, "next_atom_beyond_those_A": 3.78, "Voronoi_volume_A3": 14.0, "from_the_nearest_Rh_site_A": 0.01, "Bader_charge_e": 1.61}, "emptiest_Rh_site_before_it_was_emptied": {"neighbours_A": {"Rh": [2.69, 2.69, 2.69, 2.69, 2.69, 2.69, 2.69, 2.69, 2.69, 2.69, 2.69, 2.69]}, "next_atom_beyond_those_A": 3.8, "Voronoi_volume_A3": 13.7}, "nearest_atom_to_that_site_now_A": 2.63, "Mg_to_that_A": 4.65, "over_the_lowest_form_eV": {"r²SCAN": 0.08}}], "lowest_form_over_the_lowest_state_of_Mg_here_eV": {"r²SCAN": 1.74, "PBEsol": 1.97, "RPBE": 1.64}, "main_hops": [{"hop": 1, "between_forms": ["B", "B"], "atoms_that_move_A": [["Mg", 2.4]], "Mg_at_the_top": {"neighbours_A": {"Rh": [2.46, 2.47, 2.47, 2.47]}, "next_atom_beyond_those_A": 2.95, "Voronoi_volume_A3": 17.4, "Bader_charge_e": 1.6}, "top_over_its_two_ends_eV": {"r²SCAN": [0.67, 0.67]}, "top_over_the_lowest_form_eV": {"r²SCAN": 0.71}}, {"hop": 2, "between_forms": ["B", "D"], "atoms_that_move_A": [["Rh", 2.59]], "Rh_at_the_top": {"neighbours_A": {"Rh": [2.46, 2.46, 2.47, 2.47, 2.87, 2.91, 2.93, 2.93]}, "next_atom_beyond_those_A": 3.41, "Voronoi_volume_A3": 17.2, "Bader_charge_e": 0.05}, "top_over_its_two_ends_eV": {"r²SCAN": [1.81, 1.77]}, "top_over_the_lowest_form_eV": {"r²SCAN": 1.85}}], "lowest_route_in_any_direction": {"hops_in_a_repeat": 7, "repeat_A": 2.69, "highest_hop": 2, "migration_barrier_eV": {"r²SCAN": 1.85, "PBEsol": 1.95, "RPBE": 1.68}}}, {"defect": "Mg as an interstitial, or on a site beside an interstitial Rh atom", "not_calculated": "The learned potential put this defect's forms, and any routes that it found, over 1 eV above another's."}], "at_the_interface": [{"defect": "Mg on a site", "searched": {"PET-MAD": {"starts": 28, "forms": 12}, "r²SCAN": {"forms": 6}}, "forms": [{"form": "A", "Mg": {"height_A": -3.26, "neighbours_A": {"Rh": [2.68, 2.7, 2.7, 2.7, 2.71, 2.72, 2.72, 2.72, 2.75, 2.76, 2.76, 2.78]}, "next_atom_beyond_those_A": 3.74, "Voronoi_volume_A3": 14.3, "from_the_nearest_Rh_site_A": 0.07, "Bader_charge_e": 1.61}, "over_the_lowest_form_eV": {"r²SCAN": 0.0}}, {"form": "B", "Mg": {"height_A": -3.25, "neighbours_A": {"Rh": [2.68, 2.7, 2.71, 2.71, 2.72, 2.73, 2.73, 2.75, 2.76, 2.76, 2.77, 2.78]}, "next_atom_beyond_those_A": 3.67, "Voronoi_volume_A3": 14.4, "from_the_nearest_Rh_site_A": 0.07, "Bader_charge_e": 1.61}, "over_the_lowest_form_eV": {"r²SCAN": 0.02}}, {"form": "C", "Mg": {"height_A": -3.25, "neighbours_A": {"Rh": [2.69, 2.71, 2.71, 2.71, 2.74, 2.74, 2.75, 2.75, 2.75, 2.75, 2.76, 2.79]}, "next_atom_beyond_those_A": 3.74, "Voronoi_volume_A3": 14.5, "from_the_nearest_Rh_site_A": 0.06, "Bader_charge_e": 1.61}, "over_the_lowest_form_eV": {"r²SCAN": 0.04}}], "lowest_form_over_the_lowest_state_of_Mg_here_eV": {"r²SCAN": 0.0, "PBEsol": 0.0, "RPBE": 0.0}}, {"defect": "Mg in place of Rh, with one Rh vacancy", "searched": {"PET-MAD": {"starts": 292, "forms": 287, "paths": 686}, "r²SCAN": {"forms": 34, "paths": 22, "further_tops_looked_at": 27}}, "forms": [{"form": "A", "Mg": {"height_A": -3.12, "neighbours_A": {"Rh": [2.66, 2.66, 2.67, 2.72, 2.72, 2.73, 2.75, 2.8, 2.82, 2.83, 2.87]}, "next_atom_beyond_those_A": 3.6, "Voronoi_volume_A3": 15.9, "from_the_nearest_Rh_site_A": 0.28, "Bader_charge_e": 1.6}, "emptiest_Rh_site_before_it_was_emptied": {"height_A": -1.18, "neighbours_A": {"Ti": [2.34], "Rh": [2.65, 2.65, 2.65, 2.66, 2.68, 2.69, 2.7, 2.71, 2.73]}, "next_atom_beyond_those_A": 3.4, "Voronoi_volume_A3": 14.0}, "nearest_atom_to_that_site_now_A": 2.14, "Mg_to_that_A": 2.38, "over_the_lowest_form_eV": {"r²SCAN": 0.0}}, {"form": "B", "Mg": {"height_A": -3.27, "neighbours_A": {"Rh": [2.66, 2.69, 2.7, 2.7, 2.73, 2.73, 2.77, 2.77, 2.78, 2.82, 2.83]}, "next_atom_beyond_those_A": 3.48, "Voronoi_volume_A3": 15.9, "from_the_nearest_Rh_site_A": 0.18, "Bader_charge_e": 1.6}, "emptiest_Rh_site_before_it_was_emptied": {"height_A": -3.34, "neighbours_A": {"Rh": [2.66, 2.67, 2.67, 2.68, 2.69, 2.69, 2.69, 2.7, 2.71, 2.72, 2.73, 2.74]}, "next_atom_beyond_those_A": 3.73, "Voronoi_volume_A3": 13.9}, "nearest_atom_to_that_site_now_A": 2.47, "Mg_to_that_A": 2.5, "over_the_lowest_form_eV": {"r²SCAN": 0.16}}, {"form": "C", "Mg": {"height_A": -3.32, "neighbours_A": {"Rh": [2.65, 2.68, 2.7, 2.71, 2.71, 2.71, 2.74, 2.77, 2.78, 2.79, 2.85]}, "next_atom_beyond_those_A": 3.64, "Voronoi_volume_A3": 15.8, "from_the_nearest_Rh_site_A": 0.12, "Bader_charge_e": 1.6}, "emptiest_Rh_site_before_it_was_emptied": {"height_A": -3.33, "neighbours_A": {"Rh": [2.66, 2.67, 2.67, 2.67, 2.67, 2.69, 2.69, 2.69, 2.7, 2.73, 2.77, 2.79]}, "next_atom_beyond_those_A": 3.79, "Voronoi_volume_A3": 13.9}, "nearest_atom_to_that_site_now_A": 2.55, "Mg_to_that_A": 2.55, "over_the_lowest_form_eV": {"r²SCAN": 0.27}}, {"form": "D", "Mg": {"height_A": -3.3, "neighbours_A": {"Rh": [2.68, 2.7, 2.71, 2.72, 2.72, 2.72, 2.73, 2.73, 2.73, 2.73, 2.75, 2.76]}, "next_atom_beyond_those_A": 3.67, "Voronoi_volume_A3": 14.3, "from_the_nearest_Rh_site_A": 0.05, "Bader_charge_e": 1.61}, "emptiest_Rh_site_before_it_was_emptied": {"height_A": -3.33, "neighbours_A": {"Rh": [2.66, 2.67, 2.67, 2.67, 2.67, 2.69, 2.69, 2.69, 2.7, 2.73, 2.77, 2.79]}, "next_atom_beyond_those_A": 3.79, "Voronoi_volume_A3": 13.9}, "nearest_atom_to_that_site_now_A": 2.6, "Mg_to_that_A": 4.63, "over_the_lowest_form_eV": {"r²SCAN": 0.28}}], "lowest_form_over_the_lowest_state_of_Mg_here_eV": {"r²SCAN": 1.39, "PBEsol": 1.45, "RPBE": 1.3}, "main_hops": [{"hop": 1, "between_forms": ["B", "C"], "atoms_that_move_A": [["Mg", 2.38]], "Mg_at_the_top": {"height_A": -3.29, "neighbours_A": {"Rh": [2.48, 2.5, 2.52, 2.53]}, "next_atom_beyond_those_A": 2.82, "Voronoi_volume_A3": 17.7, "Bader_charge_e": 1.6}, "top_over_its_two_ends_eV": {"r²SCAN": [0.63, 0.52]}, "top_over_the_lowest_form_eV": {"r²SCAN": 0.79}}, {"hop": 2, "between_forms": ["one that isn't listed", "one that isn't listed"], "atoms_that_move_A": [["Rh", 2.74]], "Rh_at_the_top": {"height_A": -0.86, "neighbours_A": {"Ti": [2.42, 2.44], "Rh": [2.5, 2.54, 2.65]}, "next_atom_beyond_those_A": 3.05, "Voronoi_volume_A3": 17.2, "Bader_charge_e": -0.7}, "top_over_the_lowest_form_eV": {"r²SCAN": 1.73}}, {"hop": 3, "between_forms": ["one that isn't listed", "one that isn't listed"], "atoms_that_move_A": [["Rh", 2.54]], "Rh_at_the_top": {"height_A": -0.92, "neighbours_A": {"Ti": [2.42, 2.64, 2.83], "Rh": [2.53, 2.61, 2.64, 3.04], "Mg": [2.97]}, "next_atom_beyond_those_A": 3.3, "Voronoi_volume_A3": 17.4, "Bader_charge_e": -0.76}, "top_over_the_lowest_form_eV": {"r²SCAN": 1.77}}, {"hop": 4, "between_forms": ["one that isn't listed", "one that isn't listed"], "atoms_that_move_A": [["Rh", 2.59]], "Rh_at_the_top": {"height_A": -0.87, "neighbours_A": {"Ti": [2.43, 2.53, 2.74], "Rh": [2.5, 2.54, 2.62]}, "next_atom_beyond_those_A": 3.08, "Voronoi_volume_A3": 17.0, "Bader_charge_e": -0.66}, "top_over_the_lowest_form_eV": {"r²SCAN": 1.78}}, {"hop": 5, "between_forms": ["C", "D"], "atoms_that_move_A": [["Rh", 2.59]], "Rh_at_the_top": {"height_A": -3.25, "neighbours_A": {"Rh": [2.46, 2.48, 2.49, 2.54]}, "next_atom_beyond_those_A": 2.91, "Voronoi_volume_A3": 17.6, "Bader_charge_e": 0.01}, "top_over_its_two_ends_eV": {"r²SCAN": [1.54, 1.54]}, "top_over_the_lowest_form_eV": {"r²SCAN": 1.82}}], "lowest_route_along_[-101]": {"hops_in_a_repeat": 40, "repeat_A": {"[-101]": 10.75, "[1-21]": 0.0}, "highest_hop": 5, "migration_barrier_eV": {"r²SCAN": 1.82, "PBEsol": 2.08, "RPBE": 1.66}}, "lowest_route_along_[1-21]": {"hops_in_a_repeat": 40, "repeat_A": {"[-101]": 5.38, "[1-21]": 9.31}, "highest_hop": 5, "migration_barrier_eV": {"r²SCAN": 1.82, "PBEsol": 2.08, "RPBE": 1.66}}}, {"defect": "Mg as an interstitial, or on a site beside an interstitial Rh atom", "not_calculated": "The learned potential put this defect's forms, and any routes that it found, over 1 eV above another's."}], "result": {"in the perfect crystal": {"carried_in_r²SCAN_by": "Mg in place of Rh, with one Rh vacancy", "activation_energy_eV": {"r²SCAN": 3.59, "PBEsol": 3.92, "RPBE": 3.31}}, "along [-101]": {"carried_in_r²SCAN_by": "Mg in place of Rh, with one Rh vacancy", "activation_energy_eV": {"r²SCAN": 3.21, "PBEsol": 3.54, "RPBE": 2.96}}, "along [1-21]": {"carried_in_r²SCAN_by": "Mg in place of Rh, with one Rh vacancy", "activation_energy_eV": {"r²SCAN": 3.21, "PBEsol": 3.54, "RPBE": 2.96}}, "segregation_energy_eV_negative_if_bound": {"r²SCAN": -0.12, "PBEsol": -0.15, "RPBE": -0.14}, "easiest_top_over_the_lowest_state_in_the_perfect_crystal_eV": {"r²SCAN": 3.09, "PBEsol": 3.38, "RPBE": 2.82}, "easiest_direction_less_the_perfect_crystal_eV": {"r²SCAN": -0.39, "PBEsol": -0.39, "RPBE": -0.35}, "agreement": "The methods agree on the sign. In r²SCAN, PBEsol and RPBE the activation energy is lower along the interface. They span 0.04 eV, or 10% of the largest.", "with_the_segregation_energy_counted": {"about": "That difference plus the segregation energy is the change in the activation energy of the flux of Mg, while it's dilute and in equilibrium with the perfect crystal. A strongly bound one soon fills its sites, and then gains less.", "easiest_direction_less_the_perfect_crystal_eV": {"r²SCAN": -0.51, "PBEsol": -0.54, "RPBE": -0.5}, "agreement": "The methods agree on the sign. In r²SCAN, PBEsol and RPBE that flux has a lower activation energy along the interface. They span 0.04 eV, or 7% of the largest."}, "log10_rates": {"about": "The common logarithm of (kT/h) exp(−E/kT), per second, with that activation energy as E. The prefactor is assumed, and entropies and correlation are left out, so it may be off by a few powers of ten.", "at_100_C": {"easiest direction": {"r²SCAN": -30.5, "PBEsol": -34.9, "RPBE": -27.1, "spread": 7.8}, "perfect crystal": {"r²SCAN": -35.6, "PBEsol": -40.1, "RPBE": -31.8, "spread": 8.3}}, "at_400_C": {"easiest direction": {"r²SCAN": -10.9, "PBEsol": -13.4, "RPBE": -9.0, "spread": 4.4}, "perfect crystal": {"r²SCAN": -13.7, "PBEsol": -16.2, "RPBE": -11.6, "spread": 4.6}}}}, "structures": {"of": "Mg in place of Rh, with one Rh vacancy, at the interface, relaxed in r²SCAN", "cell_A": [[10.7495, 0.0, 0.0], [-5.3747, 9.3093, 0.0], [5.3747, -3.1031, 22.6404]], "interface_at_z_A": 11.32, "symbols": "N N N N N N N N N N N N N Ti Ti Ti Ti Ti Ti Ti Ti Ti Ti Ti Ti Ti Rh Rh Rh Rh Rh Rh Rh Rh Rh Rh Rh Rh Rh Rh Rh Rh Ti Ti Ti Ti Ti Ti Ti Ti Ti Ti Ti Ti Ti N N N N N N N N N N N N N Ti Ti Ti Ti Ti Ti Ti Ti Ti Ti Ti Ti Ti N N N N N N N N N N N N N Ti Ti Ti Ti Ti Ti Ti Ti Ti Ti Ti Ti Ti Rh Rh Rh Rh Rh Rh Rh Rh Rh Rh Rh Rh Rh Rh Rh Rh Rh Rh Rh Rh Rh Rh Rh Rh Rh Rh Rh Rh Rh Rh Rh Rh Rh Rh Rh Rh Rh Rh Rh Rh Rh Rh Rh Rh Rh Rh Rh Rh Rh Rh Rh Rh Rh Rh Rh Rh Rh Rh Rh Rh Rh Rh Rh Rh Rh Rh Rh Rh Rh Rh Rh Rh Rh Rh Rh Rh Rh Rh Mg", "lowest_form_A": [[9.93, 3.37, 18.46], [12.0, 1.18, 18.49], [2.04, 4.05, 18.47], [14.06, -0.97, 18.46], [4.16, 1.89, 18.52], [4.92, 4.77, 18.52], [-0.01, 6.21, 18.44], [6.21, -0.24, 18.47], [7.03, 2.67, 18.52], [7.85, 5.52, 18.47], [8.24, -2.38, 18.46], [9.1, 0.5, 18.49], [11.13, -1.67, 18.49], [8.7, 2.19, 19.66], [10.74, 0.0, 19.64], [11.54, 2.84, 19.67], [12.8, -2.11, 19.67], [2.91, 0.68, 19.66], [3.64, 3.53, 19.66], [9.51, 5.06, 19.66], [4.99, -1.45, 19.66], [5.87, 1.4, 19.66], [6.59, 4.39, 19.66], [1.61, 5.72, 19.66], [7.88, -0.72, 19.67], [4.5, 6.45, 19.66], [-0.01, 6.21, 21.76], [3.95, -0.75, 21.79], [2.63, 1.65, 21.8], [1.39, 3.95, 21.79], [2.73, 6.26, 21.79], [6.63, -0.76, 21.79], [5.28, 1.58, 21.92], [4.09, 3.95, 21.92], [5.47, 6.21, 21.8], [9.43, -0.79, 21.76], [8.0, 1.46, 21.8], [6.73, 3.8, 21.92], [8.09, 6.13, 21.79], [12.08, -0.73, 21.76], [10.71, 1.54, 21.76], [9.42, 3.81, 21.79], [7.4, 7.12, 12.4], [9.48, 4.91, 12.4], [4.86, -1.43, 12.39], [0.86, 2.84, 12.42], [1.67, 5.75, 12.2], [7.79, -0.69, 12.38], [2.85, 0.71, 12.4], [3.74, 3.6, 12.41], [4.54, 6.47, 12.37], [10.73, -0.01, 12.41], [5.74, 1.45, 12.41], [6.6, 4.26, 12.41], [8.66, 2.1, 12.38], [-1.68, 6.63, 13.54], [0.42, 4.53, 13.51], [1.2, 7.38, 13.5], [2.5, 2.38, 13.6], [3.27, 5.27, 13.53], [9.46, -1.18, 13.55], [4.52, 0.23, 13.58], [5.36, 3.1, 13.62], [6.16, 5.94, 13.59], [12.38, -0.5, 13.57], [7.41, 0.96, 13.59], [8.24, 3.78, 13.6], [10.34, 1.66, 13.57], [7.83, 5.48, 14.78], [9.91, 3.33, 14.78], [-0.01, 6.19, 14.72], [11.99, 1.18, 14.8], [2.05, 4.07, 14.75], [2.86, 6.92, 14.73], [3.28, -0.97, 14.78], [4.13, 1.9, 14.79], [4.93, 4.77, 14.78], [11.13, -1.68, 14.78], [6.18, -0.24, 14.76], [7.01, 2.62, 14.79], [9.07, 0.48, 14.79], [9.5, 5.01, 16.01], [11.58, 2.86, 16.02], [1.64, 5.73, 16.0], [2.89, 0.7, 16.04], [3.7, 3.58, 16.04], [4.51, 6.44, 16.02], [4.95, -1.44, 16.01], [5.78, 1.42, 16.04], [6.59, 4.3, 16.04], [12.79, -2.16, 16.02], [7.84, -0.72, 16.02], [8.68, 2.15, 16.03], [10.73, -0.0, 16.03], [8.26, 3.83, 17.28], [10.34, 1.68, 17.27], [0.41, 4.54, 17.27], [12.39, -0.49, 17.27], [2.47, 2.38, 17.28], [3.29, 5.25, 17.28], [9.09, 6.68, 17.27], [4.54, 0.23, 17.29], [5.36, 3.11, 17.31], [6.18, 5.97, 17.28], [6.6, -1.9, 17.26], [7.44, 0.97, 17.28], [9.49, -1.19, 17.26], [-4.02, 8.59, 1.43], [-0.02, 1.56, 1.43], [-1.38, 3.89, 1.45], [-2.68, 6.27, 1.45], [-1.32, 8.59, 1.45], [2.68, 1.58, 1.41], [1.31, 3.88, 1.45], [0.01, 6.23, 1.48], [1.39, 8.53, 1.44], [5.4, 1.57, 1.41], [4.03, 3.88, 1.41], [2.72, 6.2, 1.45], [4.06, 8.54, 1.43], [8.08, 1.55, 1.41], [6.72, 3.91, 1.41], [5.39, 6.24, 1.42], [-2.66, 7.81, 3.64], [1.36, 0.81, 3.61], [0.01, 3.13, 3.63], [-1.34, 5.47, 3.62], [0.03, 7.8, 3.63], [4.05, 0.82, 3.62], [2.7, 3.14, 3.62], [1.36, 5.45, 3.63], [2.72, 7.78, 3.62], [6.74, 0.81, 3.62], [5.39, 3.13, 3.61], [4.07, 5.45, 3.61], [5.4, 7.79, 3.63], [9.42, 0.8, 3.62], [8.07, 3.13, 3.62], [6.74, 5.46, 3.62], [-1.32, 7.03, 5.8], [2.71, 0.05, 5.82], [1.37, 2.38, 5.83], [0.03, 4.69, 5.81], [1.38, 7.01, 5.8], [5.42, 0.05, 5.81], [4.05, 2.37, 5.82], [2.71, 4.68, 5.81], [4.06, 7.02, 5.81], [8.11, 0.05, 5.81], [6.75, 2.38, 5.81], [5.39, 4.7, 5.81], [6.74, 7.03, 5.82], [10.79, 0.05, 5.82], [9.44, 2.38, 5.83], [8.08, 4.71, 5.81], [0.03, 6.3, 7.96], [4.11, -0.7, 8.0], [2.75, 1.58, 8.01], [2.73, 6.26, 7.97], [6.8, -0.72, 7.98], [5.43, 1.61, 8.01], [4.08, 3.9, 8.01], [5.39, 6.23, 8.02], [9.46, -0.73, 8.01], [8.1, 1.63, 8.01], [6.73, 3.94, 8.01], [8.09, 6.28, 8.0], [12.14, -0.71, 8.02], [10.76, 1.6, 8.02], [9.39, 3.96, 8.01], [0.19, 7.76, 10.17], [4.15, 0.8, 10.28], [2.66, 3.1, 10.33], [3.97, 5.4, 10.23], [2.79, 7.71, 10.22], [6.84, 0.82, 10.27], [5.4, 3.15, 10.31], [6.75, 5.54, 10.28], [5.45, 7.81, 10.3], [9.44, 0.78, 10.3], [8.06, 3.25, 10.28], [-1.24, 5.56, 10.17], [-2.58, 7.88, 10.27], [1.34, 0.85, 10.3], [-0.1, 3.13, 10.33], [1.35, 4.0, 8.2]], "top_of_the_easiest_route_A": [[9.93, 3.37, 18.46], [12.0, 1.18, 18.49], [2.04, 4.05, 18.47], [14.06, -0.97, 18.46], [4.16, 1.89, 18.52], [4.92, 4.77, 18.52], [-0.01, 6.21, 18.44], [6.21, -0.24, 18.47], [7.03, 2.67, 18.52], [7.85, 5.52, 18.47], [8.24, -2.38, 18.46], [9.1, 0.5, 18.49], [11.13, -1.67, 18.49], [8.7, 2.19, 19.66], [10.74, 0.0, 19.64], [11.54, 2.84, 19.67], [12.8, -2.11, 19.67], [2.91, 0.68, 19.66], [3.64, 3.53, 19.66], [9.51, 5.06, 19.66], [4.99, -1.45, 19.66], [5.87, 1.4, 19.66], [6.59, 4.39, 19.66], [1.61, 5.72, 19.66], [7.88, -0.72, 19.67], [4.5, 6.45, 19.66], [-0.01, 6.21, 21.76], [3.95, -0.75, 21.79], [2.63, 1.65, 21.8], [1.39, 3.95, 21.79], [2.73, 6.26, 21.79], [6.63, -0.76, 21.79], [5.28, 1.58, 21.92], [4.09, 3.95, 21.92], [5.47, 6.21, 21.8], [9.43, -0.79, 21.76], [8.0, 1.46, 21.8], [6.73, 3.8, 21.92], [8.09, 6.13, 21.79], [12.08, -0.73, 21.76], [10.71, 1.54, 21.76], [9.42, 3.81, 21.79], [7.42, 7.15, 12.38], [9.51, 4.93, 12.39], [4.86, -1.39, 12.4], [0.88, 2.86, 12.38], [1.7, 5.8, 12.39], [7.82, -0.67, 12.38], [2.87, 0.73, 12.36], [3.76, 3.61, 12.41], [4.56, 6.47, 12.36], [10.74, 0.0, 12.41], [5.76, 1.46, 12.43], [6.63, 4.29, 12.44], [8.69, 2.11, 12.4], [-1.67, 6.65, 13.54], [0.44, 4.55, 13.53], [1.2, 7.44, 13.54], [2.5, 2.39, 13.58], [3.31, 5.28, 13.57], [9.49, -1.17, 13.56], [4.52, 0.25, 13.58], [5.37, 3.12, 13.63], [6.18, 5.97, 13.59], [12.39, -0.48, 13.56], [7.43, 0.98, 13.6], [8.27, 3.8, 13.6], [10.36, 1.68, 13.56], [7.84, 5.49, 14.78], [9.93, 3.34, 14.77], [-0.01, 6.21, 14.74], [12.0, 1.2, 14.78], [2.07, 4.07, 14.76], [2.89, 6.94, 14.77], [3.29, -0.96, 14.77], [4.13, 1.91, 14.79], [4.94, 4.78, 14.79], [11.14, -1.67, 14.78], [6.19, -0.23, 14.77], [7.02, 2.64, 14.8], [9.09, 0.5, 14.79], [9.51, 5.02, 16.01], [11.58, 2.87, 16.02], [1.65, 5.74, 16.01], [2.89, 0.71, 16.03], [3.71, 3.58, 16.04], [4.53, 6.46, 16.03], [4.95, -1.43, 16.01], [5.78, 1.44, 16.05], [6.6, 4.31, 16.05], [12.8, -2.15, 16.02], [7.85, -0.7, 16.02], [8.69, 2.16, 16.04], [10.74, 0.01, 16.02], [8.27, 3.84, 17.29], [10.34, 1.68, 17.27], [0.42, 4.54, 17.27], [12.4, -0.48, 17.26], [2.48, 2.38, 17.28], [3.29, 5.26, 17.28], [9.09, 6.68, 17.27], [4.55, 0.24, 17.28], [5.37, 3.11, 17.32], [6.18, 5.98, 17.28], [6.6, -1.9, 17.27], [7.45, 0.97, 17.28], [9.49, -1.18, 17.26], [-4.04, 8.56, 1.42], [-0.03, 1.54, 1.42], [-1.4, 3.88, 1.45], [-2.7, 6.25, 1.44], [-1.33, 8.57, 1.44], [2.66, 1.56, 1.4], [1.29, 3.86, 1.44], [0.0, 6.22, 1.49], [1.38, 8.52, 1.44], [5.38, 1.55, 1.4], [4.01, 3.87, 1.4], [2.71, 6.18, 1.45], [4.05, 8.52, 1.42], [8.06, 1.53, 1.41], [6.7, 3.9, 1.41], [5.38, 6.22, 1.41], [-2.69, 7.77, 3.61], [1.32, 0.79, 3.59], [-0.04, 3.1, 3.62], [-1.37, 5.43, 3.62], [0.01, 7.77, 3.62], [4.03, 0.78, 3.59], [2.67, 3.11, 3.59], [1.34, 5.43, 3.63], [2.7, 7.75, 3.63], [6.72, 0.79, 3.6], [5.36, 3.1, 3.61], [4.04, 5.42, 3.62], [5.38, 7.76, 3.62], [9.39, 0.78, 3.62], [8.03, 3.1, 3.63], [6.7, 5.43, 3.62], [-1.34, 7.0, 5.79], [2.68, -0.02, 5.78], [1.3, 2.33, 5.78], [-0.01, 4.67, 5.79], [1.35, 6.99, 5.8], [5.4, 0.01, 5.78], [3.96, 2.28, 5.73], [2.69, 4.63, 5.81], [4.04, 6.97, 5.82], [8.06, 0.03, 5.82], [6.65, 2.33, 5.89], [5.33, 4.61, 5.87], [6.71, 6.98, 5.8], [10.74, 0.0, 5.8], [9.37, 2.34, 5.81], [8.05, 4.67, 5.8], [0.05, 6.22, 7.94], [2.53, 1.52, 7.94], [1.37, 3.86, 7.95], [2.73, 6.14, 7.96], [6.84, -0.78, 7.97], [4.7, 2.72, 8.07], [5.38, 6.18, 8.02], [9.43, -0.79, 8.02], [8.01, 1.58, 8.03], [6.82, 3.98, 8.03], [8.09, 6.28, 7.97], [12.08, -0.79, 8.0], [10.68, 1.57, 8.01], [9.41, 3.93, 7.98], [1.38, 5.37, 10.12], [0.18, 7.75, 10.19], [4.19, 0.84, 10.25], [2.74, 3.07, 10.19], [4.07, 5.34, 10.2], [2.82, 7.66, 10.26], [6.83, 0.76, 10.29], [5.48, 3.12, 10.45], [6.77, 5.53, 10.29], [5.47, 7.79, 10.31], [9.45, 0.75, 10.3], [8.1, 3.2, 10.28], [-1.29, 5.56, 10.15], [-2.56, 7.89, 10.26], [1.36, 0.81, 10.29], [-0.04, 3.13, 10.24], [4.16, -0.62, 8.01]]}, "notes_on_the_results": {"doubts": ["For Mg in place of Rh, with one Rh vacancy, at the interface: the host can rebuild around it into a structure that is 0.69 eV lower in r²SCAN, at the relaxations' settings. That was set aside, so its forms here are only metastable, and a route through rebuilt ones might have a lower top."]}, "run_times": ["search for forms and paths on the learned potential PET-MAD, 20 runs (107 to 187 atoms): 3 to 2,742 s each on 8 vCPUs (AMD EPYC, Intel Xeon).", "search for forms and paths on the learned potential PET-MAD, 2 runs (186 to 188 atoms): 7,907 to 12,473 s each on 16 vCPUs (AMD EPYC).", "force constants on the learned potential PET-MAD, from which DFT's optimiser starts, 22 runs (186 to 187 atoms): 83 to 398 s each on 8 vCPUs (AMD EPYC, Intel Xeon).", "r²SCAN relaxations of forms, paths and saddles in the DFT code, 27 runs (186 to 187 atoms): 16 to 134 s each on one H100.", "r²SCAN single point, with a search for lower electronic states, in the DFT code, 20 runs (107 to 187 atoms): 36 to 110 s each on one H100.", "PBEsol stresses of the perfect crystal, for its lattice, in the DFT code (1 atoms): 6 s on 16 vCPUs (AMD EPYC).", "PBEsol single point, with a search for lower electronic states, in the DFT code, 9 runs (107 to 187 atoms): 23 to 48 s each on one H100.", "RPBE stresses of the perfect crystal, for its lattice, in the DFT code (1 atoms): 5 s on 16 vCPUs (AMD EPYC).", "RPBE single point, with a search for lower electronic states, in the DFT code, 10 runs (107 to 187 atoms): 23 to 75 s each on one H100.", "r²SCAN single point, with a search for lower electronic states, in the DFT code (187 atoms): 116 s on one H200.", "PBEsol single point, with a search for lower electronic states, in the DFT code, 2 runs (108 to 187 atoms): 21 to 75 s each on one H200.", "r²SCAN relaxations of forms, paths and saddles in the DFT code, 8 runs (107 to 108 atoms): 260 to 722 s each on 8 vCPUs (AMD EPYC, AMD EPYC 9755, Intel Xeon, Intel Xeon 6975P-C).", "RPBE single point, with a search for lower electronic states, in the DFT code (108 atoms): 22 s on one H200."]}